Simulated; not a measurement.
{"material": "amorphous Sb₁₅Ge₅Te₅₄.₄Se₂₅.₆", "family": "chalcogenide glasses", "design": {"Ge": 5, "As": 0, "Sb": 15, "Si": 0, "Ga": 0, "chalcogens": {"Te": 68, "Se": 32}}, "nominal_atomic_percent": {"Sb": 15, "Ge": 5, "Te": 54.4, "Se": 25.6}, "method": "One small cell of this glass, which a learned potential quenched from the melt. r²SCAN-D3 in the DFT code relaxed the atoms without spin, in a cell whose volume the potential had set, and HSE06 was run on the result. A gap lies between a cell's highest filled and lowest empty levels at Γ. The gap without tail states leaves about four orbitals per hundred atoms out of each band. The formation energy is from the elements' crystals, with no correction. The quench is many orders of magnitude faster than any real melt's, and the glass has no hydrogen or pores, so a deposited film may be denser or lighter. This composition may crystallise or unmix when it is really melted. In tests r²SCAN-D3 lowered the potential's resting cells by 20 to 75 meV/atom, so the potential's structures are approximate.", "check_against_measurements": "None of these values has been checked against measurements.", "atoms_in_the_cell": {"Ge": 4, "Sb": 12, "Se": 21, "Te": 44}, "shows_crystalline_order": false, "formation_energy_ev_per_atom": -0.002, "r2scan_gap_ev": 0.316, "r2scan_gap_without_tail_states_ev": 0.902, "hse06_gap_ev": 0.43, "hse06_gap_without_tail_states_ev": 1.177, "relaxation": {"converged": true, "steps": 14, "energy_change_ev": -3.325, "largest_force_left_ev_per_angstrom": 0.059}, "structure_from_the_learned_potential": {"cubic_cell_side_angstrom": 14.011, "positions_angstrom": {"Ge": [[11.016, 11.749, 8.674], [1.308, 5.319, 7.615], [3.482, 5.622, 12.284], [13.894, 10.454, 10.554]], "Sb": [[7.09, 5.637, 12.349], [11.963, 1.373, 8.639], [7.109, 11.697, 7.763], [3.261, 9.757, 11.893], [2.186, 11.912, 7.512], [0.723, 8.109, 4.329], [8.987, 12.287, 4.326], [9.737, 10.491, 1.031], [3.324, 7.267, 1.417], [10.612, 7.356, 12.357], [9.988, 3.759, 10.88], [10.702, 8.408, 8.293]], "Se": [[0.965, 10.818, 12.643], [2.463, 3.688, 6.323], [5.153, 6.956, 11.233], [10.05, 13.731, 7.784], [7.634, 11.381, 2.32], [7.678, 7.578, 0.189], [9.456, 10.253, 9.687], [11.858, 2.525, 0.613], [2.983, 6.939, 8.153], [11.954, 10.341, 7.017], [11.148, 1.392, 11.09], [11.809, 5.076, 12.266], [4.181, 11.703, 10.316], [4.283, 4.957, 0.421], [1.841, 6.062, 3.18], [9.227, 0.661, 3.07], [7.852, 12.602, 11.329], [12.576, 12.403, 10.351], [8.06, 10.111, 5.944], [1.295, 9.777, 8.817], [8.713, 6.647, 10.538]], "Te": [[1.641, 0.455, 8.823], [2.307, 13.848, 11.414], [10.904, 3.98, 8.201], [1.755, 1.948, 0.937], [6.584, 3.703, 4.611], [12.914, 12.941, 1.683], [12.59, 8.68, 0.525], [0.438, 4.223, 9.831], [0.288, 2.413, 5.531], [4.922, 5.517, 7.186], [1.517, 10.024, 2.019], [3.628, 13.457, 0.736], [1.4, 7.015, 12.866], [5.71, 0.506, 2.199], [4.296, 2.268, 3.798], [5.102, 12.993, 6.091], [9.796, 3.867, 1.574], [6.834, 7.578, 7.157], [6.738, 3.199, 10.244], [10.808, 3.988, 4.18], [0.181, 1.057, 12.863], [5.366, 9.774, 8.826], [5.639, 1.168, 7.865], [12.66, 8.068, 10.395], [13.783, 3.948, 1.589], [5.075, 10.709, 13.962], [7.365, 6.052, 2.247], [5.528, 1.768, 12.226], [14.007, 12.333, 5.722], [13.324, 6.418, 6.4], [5.434, 7.677, 3.426], [11.402, 1.249, 4.345], [10.05, 8.253, 4.199], [10.773, 12.901, 13.958], [2.962, 3.577, 10.74], [1.616, 0.241, 4.421], [8.922, 6.136, 5.718], [7.782, 0.324, 13.176], [7.479, 10.272, 12.491], [7.832, 1.963, 6.421], [11.921, 6.896, 2.518], [3.15, 9.267, 5.607], [3.541, 11.135, 3.581], [11.521, 11.1, 3.371]]}}, "structure_relaxed_by_dft": {"cubic_cell_side_angstrom": 14.011, "positions_angstrom": {"Ge": [[10.787, 11.858, 8.763], [1.066, 5.537, 7.631], [3.636, 5.686, 12.087], [13.759, 10.402, 10.237]], "Sb": [[7.201, 5.666, 12.282], [12.046, 1.352, 8.899], [7.116, 11.486, 7.721], [3.001, 9.451, 11.528], [2.586, 12.178, 7.854], [0.863, 8.126, 3.947], [8.419, 12.071, 4.402], [9.591, 10.28, 1.179], [3.576, 7.262, 1.284], [10.701, 7.66, 12.173], [10.109, 3.83, 11.226], [10.408, 8.543, 7.953]], "Se": [[0.904, 10.835, 12.25], [2.241, 3.934, 6.26], [5.35, 7.083, 11.172], [9.836, 13.933, 8.18], [7.352, 11.052, 2.321], [8.181, 7.219, 0.167], [9.354, 10.191, 9.731], [12.118, 2.72, 0.781], [2.771, 7.127, 8.237], [11.689, 10.583, 6.97], [11.451, 1.46, 11.398], [11.725, 5.364, 12.677], [4.11, 11.883, 10.153], [4.562, 5.003, 0.202], [2.062, 5.996, 3.061], [9.136, 0.292, 3.097], [7.796, 12.483, 11.636], [12.444, 12.365, 10.368], [8.036, 9.564, 6.19], [1.181, 9.997, 8.418], [8.874, 6.423, 10.406]], "Te": [[1.571, 0.579, 8.937], [2.549, 0.375, 11.489], [11.063, 4.016, 8.589], [2.062, 2.169, 1.003], [6.3, 4.05, 4.806], [12.81, 12.977, 1.881], [12.727, 8.766, 0.235], [0.473, 4.24, 9.885], [13.962, 2.84, 5.626], [4.606, 5.457, 7.593], [1.57, 10.089, 1.714], [3.576, 13.655, 1.032], [1.583, 7.096, 12.698], [5.728, 0.946, 2.131], [4.232, 2.186, 4.126], [5.702, 12.702, 5.534], [9.952, 3.975, 1.838], [6.686, 7.397, 7.425], [6.708, 2.943, 10.001], [10.541, 3.892, 4.545], [0.317, 1.243, 13.056], [5.235, 9.803, 8.889], [5.865, 1.128, 7.897], [12.622, 8.002, 9.996], [13.955, 4.174, 1.853], [4.594, 10.305, 13.784], [7.465, 5.638, 2.109], [5.764, 1.8, 12.309], [0.114, 12.494, 6.099], [13.175, 6.564, 6.266], [5.519, 7.431, 3.511], [11.496, 0.487, 3.897], [10.299, 7.935, 4.068], [10.859, 12.637, 0.031], [3.2, 3.8, 10.285], [0.991, 0.524, 4.507], [8.713, 5.817, 5.809], [7.885, 0.375, 13.331], [7.172, 10.231, 12.737], [7.809, 2.192, 6.314], [12.395, 6.867, 2.169], [3.577, 9.035, 5.034], [3.436, 11.337, 3.447], [11.151, 10.618, 3.538]]}}, "run_times": ["a learned potential's quench at 0.5 K/ps in LAMMPS, 4 melts to a run, 4 runs (399 to 401 atoms): 4,050 to 5,457 s each on 4 vCPUs (AMD EPYC, Intel Xeon).", "a learned potential's quench of 6 small cells in LAMMPS (79 atoms): 247 s on 4 vCPUs (AMD EPYC).", "r²SCAN-D3 relaxation, 6 runs (79 to 81 atoms): 224 to 988 s each on 16 vCPUs (AMD EPYC, Intel Xeon).", "r²SCAN-D3 single point, 6 runs (79 to 81 atoms): 9 to 31 s each on 16 vCPUs (AMD EPYC, Intel Xeon).", "HSE06 single point, 6 runs (79 to 81 atoms): 36 to 56 s each on 16 vCPUs (AMD EPYC, Intel Xeon)."]}